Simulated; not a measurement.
{"material": "Pm-3m TiIr₃(111) on P6₃mc BeO(0001)A", "family": "metals on semiconductors and insulators", "design": {"substrate": "BeO", "film": "TiIr3", "fit": 1}, "method": "One abrupt interface between two stoichiometric slabs in vacuum, at 0 K, with the film strained to the substrate. Indices are on the axes of each space group's standard setting. Each crystal was relaxed beforehand in r²SCAN+rVV10 in VASP. The learned potential PET-MAD ranked its faces and endings, and with D3 chose the arrangement, and but for magnetic metals and some other magnets set the film's thinning and inner displacements and each slab's far face, which DFT holds as they are. r²SCAN+rVV10 in our DFT code (PAW, 480 eV, dipole correction) relaxed up to 6 Å on each side of the interface, and the same atoms of each slab alone, for up to three pairs of endings. The values are those of the pair with the highest work of separation less the cost of its two cuts, which is the potential's less what the bare slabs gain in DFT. Band edges are those of the unstrained bulk crystals in HSE06, plus any spin–orbit shift from r²SCAN in VASP, lined up by the atoms' potentials in each slab's middle, and followed to the interface along any field there.", "check_against_measurements": {"summary": "The barriers were compared with published measurements on 249 pairs, whatever face was measured and with a pair's two barriers related by its measured gap, and were 0.45 eV off for electrons and 0.53 for holes (root mean square), with the largest misses on wide gaps. Their differences between two substrates under one metal beat predicting none, though for electrons only narrowly without the gaps of over 5 eV, but those between two metals on one substrate didn't: they were 0.44 eV off against 0.38, though 70% of those measured at 0.2 eV or more had the right sign. The works were compared with those of 62 pairs, mostly from liquid drops on ceramics or glass and then raised by 28% (the median by which the solid metals' calculated surface energies exceed their liquids' measured surface tensions), and were 0.76 J/m² too high on average, most of all on nitrides, SiC and diamond, and their differences were worse than predicting none (1.04 against 0.54 J/m²). The dipole is unchecked. Where two metals' barriers were calculated to differ by 0.65 eV or more, the measured difference was typically a third of that, so a ranking of metals is the calculation's, and may not hold in real contacts. The 25 electron barriers that were calculated at 0.6 eV or less, with 1.5 eV or more for holes, were 0.5 eV too low on average. About a fifth of the library was added after this comparison: most of its magnets, ordered alloys and semimetals, every crystal of over 24 atoms, and those with Pr, Nd or a noble gas. Eleven electron barriers with those metals, seven of them Cr's, were then 0.77 eV off, or 0.43 without Cr on BN, which was 2.2 eV too low. Three more were stopped unfinished.", "properties": {"electron barrier": {"bar": "missed, with an error in a change of substrate of 0.63 eV, against a bar of 0.40 and 1.31 for predicting no change", "least_change_taken_as_resolved": "0.65 eV"}, "hole barrier": {"bar": "missed, with an error in a change of substrate of 0.80 eV, against a bar of 0.40 and 1.71 for predicting no change", "least_change_taken_as_resolved": "0.8 eV"}}, "failed": {"a barrier's change between two metals on one substrate": "an error of 0.44 eV, against a bar of 0.40 and 0.38 for predicting no change", "work of separation": "an error in a change of 1.04 J/m², against a bar of 0.45 and 0.54 for predicting no change"}}, "known_limit": "Against measurements of liquid metals on crystals with a gap, this method's works of separation did worse than predicting no change. They are those of ideal, clean faces, and can be many times the measured ones, above all on diamond, SiC and nitrides.", "warnings": ["Nothing tests how far the two crystals would react in time, or whether this interface could be grown. Other faces, endings or oxygen contents can give very different values."], "caution": "Some of these results are doubtful; see the notes after them.", "substrate": {"formula": "BeO", "space_group": "P6_3mc", "lattice_lengths_A": [2.689, 2.689, 4.366], "face": "(0001)A", "cells_in_the_ending": 4, "outer_planes_before_relaxing": "O, Be₄ at 1.7 Å, O₄ at 2.2 Å", "on_the_relaxed_bare_face": "each element's outermost atom lies at a depth of 0.0 Å for O and 1.0 Å for Be", "hse06_gap_eV": 9.59, "r2scan_rvv10_gap_without_spin_orbit_coupling_eV": 8.51, "spin_orbit_coupling_included": false, "bare_ionisation_energy_eV": 9.86, "bare_electron_affinity_eV": 0.26}, "film": {"formula": "TiIr3", "space_group": "Pm-3m", "lattice_lengths_A": [3.841, 3.841, 3.841], "face": "(111)", "cells_in_the_ending": 1, "outer_planes_before_relaxing": "TiIr₃, TiIr₃ at 2.2 Å", "on_the_relaxed_bare_face": "each element's outermost atom lies at a depth of 0.0 Å for Ir and 0.0 Å for Ti", "note": "The lattice lengths are the unstrained crystal's, and the bare levels the strained film's.", "bare_work_function_eV": 5.16}, "fit": "1 cell of TiIr₃(111) on 4 of BeO(0001)A, with [1-10] along [11-20], in 25.0 Å² and 96 atoms; the film is strained by −1.0% and −1.0% in the plane and +0.5% along its normal", "values": {"electron_barrier_eV": 4.76, "hole_barrier_eV": 4.84, "work_of_separation_J_per_m2": 2.32, "shortest_distance_across_A": 1.94, "interface_dipole_eV": 0.14}, "standard_errors": {"electron_barrier_eV": 0.11, "hole_barrier_eV": 0.11, "interface_dipole_eV": 0.11}, "definitions": {"electron_barrier_eV": "The substrate's conduction edge less the Fermi level.", "hole_barrier_eV": "The Fermi level less the substrate's valence edge.", "work_of_separation_J_per_m2": "The energy to part the interface into two relaxed slabs, with the film still strained.", "shortest_distance_across_A": "The shortest distance between an atom of the substrate and one of the film.", "interface_dipole_eV": "How far joining raises the film's levels against the substrate's, from where a common vacuum level puts them.", "standard_errors": "Rough allowances for tied endings, a field in a slab, charge in r²SCAN's bands or a semimetal's gap on the k-mesh. They aren't statistical, and leave out the method's own error."}, "search": ["the learned potential PET-MAD, with D3's dispersion, relaxed 32 placings of 2 pairs of endings, and has a work of separation of 2.58 J/m² for this one", "BeO(0001)A is made neutral by a partly filled outer plane, and ends, before relaxing and in 4 cells of its face, in O, Be₄ at 1.7 Å, O₄ at 2.2 Å", "TiIr₃ ends, before relaxing and in one cell of its face, in TiIr₃, TiIr₃ at 2.2 Å"], "other_endings": ["in the same DFT with BeO ending in Be₃, O₄ at 0.5 Å, Be₄ at 2.2 Å, O₄ at 2.7 Å, which ranks 0.19 J/m² behind: electron barrier 5.37 eV, hole barrier 4.23 eV, dipole +1.98 eV and work of separation 1.67 J/m², with a bare ionisation energy of 7.41 eV for BeO and Ti–O nearest across (its joined cell's furthest atom, of Be, moved 0.20 Å; less sure, for a field in a slab and states deep in a bare slab's gap)"], "bonding": "shortest distance across 1.94 Å (Ti–O, the film's atom first); contacts within 1.17 times their covalent radii and 0.7 Å of both atoms' shortest: Ti–O 4.0 per nm² at 1.94 Å, Ir–O 8.0 per nm² at 2.07 Å", "structure": {"cell_A": [[5.377, 0.0, 0.0], [-2.689, 4.657, 0.0], [0.0, 0.0, 44.8]], "symbols": "O O O Be Be Be Be O O O O Be Be Be Be O O O O Be Be Be Be O O O O Be Be Be Be O O O O Be Be Be Be O O O O Be Be Be Be O O O O Be Be Be Be O O O O Be Be Be Be O O O O Be Be Be Be O Ti Ir Ir Ir Ti Ir Ir Ir Ti Ir Ir Ir Ti Ir Ir Ir Ti Ir Ir Ir Ti Ir Ir Ir", "substrate_atoms": 72, "positions_from_the_learned_potential_A": [[2.69, 3.11, 6.59], [1.34, 0.78, 6.59], [-0.0, 3.11, 6.59], [1.34, 3.61, 7.1], [2.45, 1.69, 7.11], [-1.35, 3.88, 6.99], [0.24, 1.69, 7.11], [1.34, 3.9, 8.68], [2.7, 1.55, 8.68], [-1.34, 3.88, 8.73], [-0.01, 1.55, 8.68], [4.03, 0.78, 9.24], [2.72, 3.12, 9.24], [1.34, 0.74, 9.24], [-0.03, 3.12, 9.24], [4.03, 0.78, 10.88], [2.69, 3.1, 10.88], [1.34, 0.78, 10.88], [-0.0, 3.1, 10.88], [1.34, 3.88, 11.41], [2.69, 1.55, 11.41], [-1.34, 3.88, 11.41], [-0.0, 1.55, 11.41], [1.34, 3.88, 13.06], [2.69, 1.55, 13.06], [-1.34, 3.88, 13.06], [-0.0, 1.55, 13.06], [4.03, 0.78, 13.59], [2.69, 3.1, 13.59], [1.34, 0.78, 13.59], [-0.0, 3.1, 13.59], [4.03, 0.78, 15.24], [2.69, 3.1, 15.24], [1.34, 0.78, 15.24], [-0.0, 3.1, 15.24], [1.34, 3.88, 15.78], [2.69, 1.55, 15.78], [-1.34, 3.88, 15.78], [-0.0, 1.55, 15.78], [1.34, 3.88, 17.43], [2.69, 1.55, 17.43], [-1.34, 3.88, 17.43], [-0.0, 1.55, 17.43], [4.03, 0.78, 17.96], [2.69, 3.1, 17.96], [1.34, 0.78, 17.96], [-0.0, 3.1, 17.96], [4.03, 0.78, 19.61], [2.69, 3.1, 19.61], [1.34, 0.78, 19.61], [-0.0, 3.1, 19.61], [1.34, 3.88, 20.14], [2.69, 1.55, 20.14], [-1.34, 3.88, 20.14], [-0.0, 1.55, 20.14], [1.35, 3.88, 21.81], [2.69, 1.56, 21.81], [-1.35, 3.87, 21.81], [-0.0, 1.55, 21.81], [4.03, 0.77, 22.31], [2.69, 3.1, 22.32], [1.35, 0.77, 22.3], [-0.0, 3.11, 22.31], [4.01, 0.77, 23.98], [2.69, 3.1, 24.07], [1.36, 0.77, 23.96], [-0.0, 3.12, 23.98], [1.32, 3.89, 24.49], [2.67, 1.51, 24.52], [-1.32, 3.91, 24.52], [0.0, 1.55, 24.41], [-0.01, 1.55, 25.95], [1.48, 3.8, 38.11], [2.81, 1.46, 38.21], [0.15, 1.46, 38.21], [-1.21, 3.81, 38.21], [1.47, 0.69, 36.08], [0.13, 3.02, 36.02], [2.83, 3.02, 36.02], [4.17, 0.7, 36.02], [-1.21, 2.24, 33.8], [-2.55, 4.57, 33.8], [0.13, 4.57, 33.8], [1.48, 2.24, 33.8], [1.48, 3.79, 31.62], [2.82, 1.46, 31.57], [0.14, 1.47, 31.55], [-1.21, 3.8, 31.57], [1.5, 0.68, 29.31], [0.14, 3.04, 29.35], [2.81, 3.03, 29.37], [4.16, 0.68, 29.35], [-1.26, 2.27, 27.25], [-2.54, 4.53, 27.15], [0.11, 4.59, 27.05], [1.52, 2.26, 27.15]], "relaxed_positions_A": [[2.69, 3.11, 6.59], [1.34, 0.78, 6.59], [-0.0, 3.11, 6.59], [1.34, 3.61, 7.1], [2.45, 1.69, 7.11], [-1.35, 3.88, 6.99], [0.24, 1.69, 7.11], [1.34, 3.9, 8.68], [2.7, 1.55, 8.68], [-1.34, 3.88, 8.73], [-0.01, 1.55, 8.68], [4.03, 0.78, 9.24], [2.72, 3.12, 9.24], [1.34, 0.74, 9.24], [-0.03, 3.12, 9.24], [4.03, 0.78, 10.88], [2.69, 3.1, 10.88], [1.34, 0.78, 10.88], [0.0, 3.1, 10.88], [1.34, 3.88, 11.41], [2.69, 1.55, 11.41], [-1.34, 3.88, 11.41], [0.0, 1.55, 11.41], [1.34, 3.88, 13.06], [2.69, 1.55, 13.06], [-1.34, 3.88, 13.06], [0.0, 1.55, 13.06], [4.03, 0.78, 13.59], [2.69, 3.1, 13.59], [1.34, 0.78, 13.59], [0.0, 3.1, 13.59], [4.03, 0.78, 15.24], [2.69, 3.1, 15.24], [1.34, 0.78, 15.24], [0.0, 3.1, 15.24], [1.34, 3.88, 15.78], [2.69, 1.55, 15.78], [-1.34, 3.88, 15.78], [0.0, 1.55, 15.78], [1.34, 3.88, 17.43], [2.69, 1.55, 17.43], [-1.34, 3.88, 17.43], [0.0, 1.55, 17.43], [4.03, 0.78, 17.96], [2.69, 3.1, 17.96], [1.34, 0.78, 17.96], [0.0, 3.1, 17.96], [4.03, 0.78, 19.61], [2.69, 3.1, 19.61], [1.34, 0.78, 19.61], [0.0, 3.1, 19.61], [1.34, 3.88, 20.14], [2.69, 1.55, 20.14], [-1.34, 3.88, 20.14], [0.0, 1.55, 20.14], [1.34, 3.88, 21.79], [2.69, 1.56, 21.78], [-1.35, 3.88, 21.78], [-0.01, 1.56, 21.79], [4.02, 0.77, 22.32], [2.68, 3.11, 22.35], [1.35, 0.77, 22.31], [-0.01, 3.12, 22.32], [4.01, 0.77, 23.96], [2.68, 3.11, 24.04], [1.36, 0.77, 23.93], [-0.01, 3.13, 23.96], [1.31, 3.9, 24.56], [2.66, 1.53, 24.55], [-1.34, 3.92, 24.55], [0.0, 1.55, 24.39], [0.04, 1.53, 25.92], [1.49, 3.79, 38.09], [2.82, 1.46, 38.19], [0.16, 1.46, 38.19], [-1.2, 3.81, 38.19], [1.48, 0.69, 36.06], [0.14, 3.02, 36.0], [2.84, 3.02, 36.01], [4.18, 0.69, 36.01], [-1.2, 2.24, 33.78], [-2.54, 4.57, 33.78], [0.14, 4.57, 33.78], [1.49, 2.24, 33.78], [1.5, 3.79, 31.58], [2.84, 1.46, 31.56], [0.15, 1.46, 31.53], [-1.19, 3.79, 31.56], [1.52, 0.67, 29.33], [0.16, 3.01, 29.33], [2.83, 3.02, 29.33], [4.19, 0.68, 29.33], [-1.2, 2.24, 27.24], [-2.49, 4.51, 27.12], [0.15, 4.56, 27.05], [1.57, 2.22, 27.12]], "largest_force_eV_per_A": 0.076}, "notes_on_the_results": {"warnings": ["The slab of BeO carries a field, by which its levels are put 0.73 eV higher at the interface than in its middle. The values are less sure for that.", "Alone, the slab of BeO has states deep in its gap, as a face that isn't fully reconstructed does. Its bare levels, the dipole and the work may therefore be far from a real surface's, and so may the line-up where the crystals hardly bond.", "Alone, the slab of BeO has rearranged, moving an atom of O by 1.6 Å. Its bare levels are that slab's, and the work is measured against it."]}, "run_times": ["structure search with the learned potential PET-MAD and D3 (96 atoms): 337 s on 16 vCPUs (AMD EPYC).", "r²SCAN+rVV10 potentials and edges of a bulk crystal in our DFT code (4 atoms): 3 s on 16 vCPUs (AMD EPYC).", "HSE06 band edges of a bulk crystal in our DFT code (4 atoms): 4 s on 16 vCPUs (AMD EPYC).", "r²SCAN+rVV10 relaxation of a slab in our DFT code (96 atoms): 566 s on 16 vCPUs (Intel Xeon).", "r²SCAN+rVV10 single point of a slab in our DFT code, 5 runs (24 to 96 atoms): 42 to 225 s each on 16 vCPUs (Intel Xeon).", "r²SCAN+rVV10 relaxation of a slab in our DFT code, 4 runs (24 to 96 atoms): 47 to 131 s each on 16 vCPUs (AMD EPYC, Intel Xeon)."]}